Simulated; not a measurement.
{"formula": "Y3Se4", "space_group": "C2/m", "property": "orbital make-up of the electronic states", "method": {"name": "r²SCAN+rVV10, with Löwdin's projections of the states", "program": "our DFT code", "known_error": "In our tests on 61 crystals, our DFT code and VASP agreed within 0.05 eV on a centre and 1 point on a share nine times in ten, but another choice of orbitals often changes a share by 10 to 60% of itself, and typically moves a centre by 0.1 eV, or by 0.3 for an early metal's d and 0.7 for a metal's p."}, "notes": ["Our DFT code projects the states on free atoms' orbitals, made orthogonal by Löwdin's method, and our own script averages over energy, so counts and shares are approximate.", "A shell's centre is the mean energy of the middle 80% of its filled states, over all its element's atoms, and its marks are the means around their 10% and 90% points. Its count includes its share of the bonds, so a formally empty shell has one too.", "Energies are from the Fermi level, and states are counted down to −17 eV. A shell may have gaps between its marks, so its centre is a mean and needn't be a level. Weight in a distant band can pull a mark far out, and the centre too.", "Densities of states are of both spins, and are converged to about 5%, except beside narrow peaks and in dips. Those at the Fermi level are averaged over about 0.1 eV, so beside a steep edge they take in its tail.", "The rest of the states lies in shells that aren't named, such as most elements' outer s, or in no orbital, as between the atoms. Most metals' empty p shells aren't projected on, so their neighbours' counts and shares take in part of that weight.", "The d shell of Y is wide enough to take in part of the neighbours' states, so its weight in the filled states and at the Fermi level can be too high.", "These states are calculated without spin–orbit coupling, which would split Se 4p."], "caution": "The crystal's structure or ground state is in some doubt; see the notes after the results.", "values": {"filled_shells": {"Y 4d": {"electrons_per_atom": 1.9, "centre_eV": null, "lower_mark_eV": null, "upper_mark_eV": -0.9}, "Se 4p": {"electrons_per_atom": 4.7, "centre_eV": -4.19, "lower_mark_eV": -5.5, "upper_mark_eV": -3.0}}, "states_at_the_fermi_level_per_eV_per_atom": 0.27, "mean_states_per_eV_per_atom_in_ranges_from_the_fermi_level": {"−1.5 to 0 eV": 0.095, "−0.3 to 0 eV": 0.24, "0 to 0.3 eV": 0.29, "0 to 1.5 eV": 0.49}, "shares_at_the_fermi_level_percent": {"Y 4d": 84, "Se 4p": 11, "the rest": 5}, "states_at_the_fermi_level_per_eV_per_atom_of_its_element": {"Y 4d": 0.53, "Se 4p": 0.051}}, "structure": {"cell": {"a": 13.394, "b": 4.062, "c": 7.047, "beta": 101.04}, "sites": [["Y", "2a", 0, 0, 0], ["Y", "4i", 0.2457, 0, 0.7428], ["Se", "4i", 0.127, 0, 0.3686], ["Se", "4i", 0.3758, 0, 0.1244]], "relaxed_in": "r²SCAN+rVV10", "starting_structure": "a guess, made by putting other elements into another crystal's structure, and relaxing or resizing it with learned potentials"}, "ground_state": {"method": "r²SCAN+rVV10", "program": "our DFT code", "energy_above_hull_meV_per_atom": 0, "magnetic_order": "none"}, "notes_on_the_results": {"notes": ["Part of Y 4d lies far down, among the s bands, which pull its lower mark down to −11.8 eV, and can pull its centre too, which comes out at −4.52 eV, so neither is given as a value.", "Within 1.5 eV of the Fermi level the density of states, per eV and atom and averaged over about 0.1 eV, is highest (0.66) at +1.45 eV. Unaveraged, it is under 0.002, as in a gap or a very light band, from about −2.33 to −0.98 eV.", "The remaining notes are on the crystal's structure and ground state.", "Learned potentials relaxed some other structures of this formula and put them higher, and DFT didn't calculate them, so one may still be lower."]}, "run_times": {"this_property": ["Our DFT code, r²SCAN+rVV10 single point with density of states (7 atoms, 405 k-points, 2,890-point k-mesh for the density of states): 42 s on 16 vCPUs (AMD EPYC)."]}}